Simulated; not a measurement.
{"formula": "Ca2Ti7O16", "space_group": "R-3", "property": "a calculation that gave no result", "of": {"calculation": "a search for hops in a learned potential", "settings": {"ion": "O", "by": "interstitial"}}, "method": {"name": "a search for hops in a learned potential, for the crystal as relaxed in r²SCAN", "program": "UPET 0.3.1, and the DFT code"}, "notes": ["The remaining notes are on the crystal's structure and ground state.", "The gap in r²SCAN is typically 20 to 30% too narrow, by our tests."], "structure": {"cell": {"a": 6.033, "c": 24.752}, "sites": [["Ca", "6c", 0, 0, 0.3327], ["Ti", "3a", 0, 0, 0], ["Ti", "18f", 0.0006, 0.3767, 0.1157], ["O", "6c", 0, 0, 0.2341], ["O", "6c", 0, 0, 0.428], ["O", "18f", 0.0087, 0.7285, 0.9573], ["O", "18f", 0.0186, 0.7327, 0.1367]], "relaxed_in": "r²SCAN", "starting_structure": "a guess, made by putting other elements into another crystal's structure, and relaxing or resizing it with learned potentials"}, "ground_state": {"method": "r²SCAN", "program": "dft", "energy_above_hull_meV_per_atom": 43, "magnetic_order": "none"}, "notes_on_the_results": {"notes": ["No barrier is given for interstitial O, since the search in the learned potential failed to reach the saddle of a hop that may decide the barrier, and a second search, in PET-OMat, gave no sound path either. So DFT had no sound path to calculate. The search ran in the learned potential PET-MAD, in a supercell of 100 atoms that repeats every 10.8 Å, with the crystal's lattice held. The interstitial and its saddles were then relaxed again in a cell of 200 atoms (12.1 Å), whose energies are given. The potential has no notion of charge. The interstitial can rest in several forms. Form A is at (0.25, 0.35, 0.30), with 1 Ti at 2.00 Å, 2 Ca at 2.18 to 2.21 Å and 1 O at 1.43 Å. Form B, which is 0.57 eV higher, is at (0.31, 0.40, 0.15), with 3 Ti at 2.00 to 2.14 Å and 1 O at 1.42 Å. Form C, which is 0.69 eV higher, is a pair of O atoms 2.19 Å apart that share one O2 site. Form D, which is 0.71 eV higher, is at (0.50, 0.06, 0.18), with 2 Ti at 1.89 to 2.01 Å and 1 O at 1.40 Å. Energies are counted from the interstitial's lowest form. The interstitial's lowest hops are one from form B to form C, of 0.84 Å, with its saddle at 0.84 eV; one from form B to form B, of 3.20 Å, at 1.46 eV. Of 80 candidate hops, 4 were followed to a saddle, and 2 of those proved to be several hops in a row. Halfway along, and roughly relaxed by the potential in the smaller cell, 2 hops whose saddles weren't reached lie at 0.94 eV and 1.03 eV. The search broke down there, so that is no result. Their bands had their highest images at 38.66 eV and 11.59 eV when given up, which is no result either. The search was then repeated with PET-OMat as the potential. As the potential relaxes them, without DFT, the hops that it followed to a saddle cross the crystal in all three directions at 1.45 eV, which is at best an upper limit. That figure doesn't count as a value. As the potential relaxes it, a form of the interstitial has equivalent places 0.4 Å apart, which the search counts as one. No saddle was sought for the step between them, so if the path needs that step, the barrier may be higher. Halfway along, and roughly relaxed by the potential in the smaller cell, one hop whose saddle wasn't reached lies at 0.88 eV. The search broke down there, so that is no result. Its band had its highest image at 11.74 eV when given up, which is no result either. Every barrier, place, length and energy here, but the perfect crystal's, comes from structures that the learned potential relaxed and DFT didn't. Fixed settings of the search for hops, unless a run says otherwise: BFGS relaxes the defect's forms to 0.015 eV/Å or for 150 steps, whichever comes first. Each hop is first relaxed halfway along, in up to 5 of the roomiest ways past the atoms in between. Only hops that may bear on a barrier, and a few more, get a band, by one of those ways. Another way gets one only if its middle lies below that band's top, so a lower way can be missed. A band starts with 5 to 9 images between its ends, and has springs of 1 eV/Å² and the improved tangent. FIRE moves it to 0.3 eV/Å or for 25 steps, and then, with its top image climbing and looser limits for the others, to 0.04 eV/Å or for 80 steps. A band that passes a resting place is split there. A top image that hasn't settled is then moved on its own, by BFGS. A hop is given up if its ends relax to other places, if over 0.12 eV/Å is left on its top image, or if an atom jumps over 2.2 Å between images. In a larger cell BFGS relaxes each form and saddle to 0.01 eV/Å or for 110 steps, with a saddle kept from moving along its unstable mode, or along its band if none is found. It counts as lost there if its fastest atom's distance to one of its 4 nearest neighbours changes by over 0.3 Å. Any band still running 120 minutes into the search is stopped, and so is any relaxation at 180 minutes. Fixed settings of the denser bands in PET-MAD: up to 12 hops that still have no saddle, and may decide the easiest path or the barrier that was asked for, get such bands from two starts, and keep the lower. Those have 7 to 35 images between their ends, whatever number the run has set, and springs of 5 eV/Å². FIRE moves them whole for up to 250 steps, and only then do their top images climb, by BFGS. They are given up 220 minutes into the search, and in this potential the search's other two limits on time are 180 minutes longer than usual. Within one search, any second potential only recalculates the energies, with no atom moved, and its figures aren't given here."]}, "run_times": {"this_calculation": ["The learned potential PET-MAD, relaxations and nudged elastic bands for an interstitial's hops, then single points of the smaller cell in PET-OMat (101 atoms, at least 4 paths, minima and saddles relaxed again with 201 atoms): 5.1 h on 16 vCPUs (Intel Xeon).", "The learned potential PET-OMat, relaxations and nudged elastic bands for an interstitial's hops, then single points of the smaller cell in PET-MAD (101 atoms, at least 11 paths, minima and saddles relaxed again with 201 atoms): 4.8 h on 16 vCPUs (AMD EPYC).", "Together these used 158 vCPU-hours."]}}